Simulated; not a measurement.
{"formula": "Cs2NbF6", "space_group": "Cmcm", "property": "effective masses", "method": {"name": "r²SCAN without spin–orbit coupling or phonons, as the bare bands' conductivity masses, averaged over each edge's carriers at 300 K", "program": "The DFT code and BoltzTraP2 26.3.1"}, "notes": ["A carrier's mass is the harmonic mean over directions.", "The distance to the next band is the least at one k-point, among the states within 0.1 eV of the edge.", "A density-of-states mass is that of one band with both spins which would hold as many carriers.", "The moments are held in their order, which a real crystal may have lost at 300 K. Another order, even of nearly the same energy, can halve or double a heavy mass.", "Values are capped at 50 mₑ. A heavier mass is only rough, and the interpolation's noise can make it far too light.", "Coordinates of k are in the reciprocal axes of the conventional cell.", "The remaining notes are on the crystal's structure and ground state.", "r²SCAN can choose the wrong magnetic order, or give one to a crystal that really has none."], "caution": "Some of these results are doubtful; see the notes after them.", "values": {"electron_mass_mₑ": "over 50", "electron_masses_by_direction_mₑ": {"along c": "over 50", "along a": "over 50", "along b": "over 50"}, "electron_density_of_states_mass_mₑ": 28, "effective_density_of_conduction_states_at_300_K_per_cm3": 3.7e+21, "conduction_bottom_at": "zone-boundary point k = (0.5, 0.5, 0)", "distance_to_the_next_conduction_band_of_its_spin_eV": 0.0, "distance_to_the_conduction_bottom_of_the_other_spin_eV": 0.5, "hole_mass_mₑ": 28, "hole_masses_by_direction_mₑ": {"along a": 9.9, "along c": "over 50", "along b": "over 50"}, "hole_density_of_states_mass_mₑ": 16, "effective_density_of_valence_states_at_300_K_per_cm3": 1.7e+21, "valence_top_at": "zone-boundary point k = (0.5, 0.5, 0)", "distance_to_the_next_valence_band_of_its_spin_eV": 0.0, "distance_to_the_valence_top_of_the_other_spin_eV": "over 3"}, "structure": {"cell": {"a": 6.434, "b": 14.754, "c": 7.327}, "sites": [["Cs", "4c", 0, 0.047, 0.25], ["Cs", "4c", 0, 0.7296, 0.25], ["Nb", "4c", 0, 0.3871, 0.25], ["F", "4c", 0, 0.2546, 0.25], ["F", "4c", 0, 0.5167, 0.25], ["F", "16h", 0.2308, 0.3821, 0.0636]], "relaxed_in": "r²SCAN", "starting_structure": "a guess, made by putting other elements into another crystal's structure, and relaxing or resizing it with learned potentials"}, "ground_state": {"method": "r²SCAN", "program": "dft", "energy_above_hull_meV_per_atom": 0, "magnetic_order": "ferromagnetic", "kind_of_order_is_decided_in_this_method": false}, "notes_on_the_results": {"notes": ["Electrons, whose edge lies at the zone-boundary point k = (0.5, 0.5, 0): 84 mₑ along c, 93 along a and 190 along b, with a harmonic mean of 110. Their density-of-states mass, that of one band with both spins which would hold as many carriers as all their valleys do, is 28.0 mₑ. At the edge's own wavevector, the next band of its spin lies 0.03 eV higher. Among the states within 0.1 eV of the edge, that vertical distance falls to zero. The other spin's edge lies about 0.50 eV higher.", "Holes, whose edge lies at the zone-boundary point k = (0.5, 0.5, 0): 9.89 mₑ along a, 190 along c and 2700 along b, with a harmonic mean of 28.1. Their density-of-states mass, that of one band with both spins which would hold as many carriers as all their valleys do, is 16.4 mₑ. At the edge's own wavevector, the next band of its spin lies 0.02 eV lower. Among the states within 0.1 eV of the edge, that vertical distance falls to zero. The other spin's edge lies about 5.23 eV lower.", "The gap of these bands, 0.83 eV, is well under HSE06's, 2.39, so their edges may be other states than the real ones, or have other shapes.", "The interpolation failed our checks on a uniform k-mesh of 160 points, so these masses are from one of 384, with any finer points near the band edges.", "The remaining notes are on the crystal's structure and ground state.", "The magnetic order is undecided, since the lowest states are too close to rank with confidence.", "The gap depends on the order: in r²SCAN and on the same k-points, another state, with opposed spins and no net moment, has a gap that is 0.06 eV wider.", "Without a U, the gap in r²SCAN of a compound with moments on an open d shell can be several times too narrow."], "on_the_method": {"known_error": "We have no test on magnets or on bands as narrow as its electrons' and holes', whose masses depend strongly on the functional, and whose real carriers often hop as small polarons."}}, "run_times": {"this_property": ["r²SCAN single point with band energies, 11 runs (18 atoms, 144 k-points, spin-polarised): from 7 s (bands at 2 k-points) to 32 s (bands at 320 k-points) on 16 vCPUs (AMD EPYC), summing to 3.4 min.", "BoltzTraP2, band interpolation and Boltzmann transport, 2 runs (18 atoms, 6 bands): 2 s (96 irreducible k-points) and 5 s (402 irreducible k-points) on 4 vCPUs (AMD EPYC).", "Together these used 55 vCPU-minutes."]}}